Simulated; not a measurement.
{"formula": "La3AgAl3Sn2", "space_group": "P-62m", "property": "orbital make-up of the electronic states", "method": {"name": "r²SCAN, with Löwdin's projections of the states", "program": "our DFT code", "known_error": "In our tests on 61 crystals, our DFT code and VASP agreed within 0.05 eV on a centre and 1 point on a share nine times in ten, but another choice of orbitals often changes a share by 10 to 60% of itself, and typically moves a centre by 0.1 eV, or by 0.3 for an early metal's d and 0.7 for a metal's p."}, "notes": ["Our DFT code projects the states on free atoms' orbitals, made orthogonal by Löwdin's method, and our own script averages over energy, so counts and shares are approximate.", "A shell's centre is the mean energy of the middle 80% of its filled states, over all its element's atoms, and its marks are the means around their 10% and 90% points. Its count includes its share of the bonds, so a formally empty shell has one too.", "Energies are from the Fermi level, and states are counted down to −12 eV, or −17 for La 5d, Al 3p, Sn 5s and Sn 5p. A shell may have gaps between its marks, so its centre is a mean and needn't be a level. Weight in a distant band can pull a mark far out, and the centre too.", "Densities of states are of both spins, and are converged to about 5%, except beside narrow peaks and in dips. Those at the Fermi level are averaged over about 0.1 eV, so beside a steep edge they take in its tail.", "The rest of the states lies in shells that aren't named, such as most elements' outer s, or in no orbital, as between the atoms. Most metals' empty p shells aren't projected on, so their neighbours' counts and shares take in part of that weight.", "The d shell of La is wide enough to take in part of the neighbours' states, so its weight in the filled states and at the Fermi level can be too high.", "The f shell of La is empty in the free atom, so its count is mixed in from other states, and its weight in the filled states and at the Fermi level depends much on the projection.", "These states are calculated without spin–orbit coupling, which would split Sn 5p."], "values": {"filled_shells": {"La 5d": {"electrons_per_atom": 2.2, "centre_eV": -2.11, "lower_mark_eV": -6.3, "upper_mark_eV": -0.3}, "La 4f": {"electrons_per_atom": 0.1, "centre_eV": -1.55, "lower_mark_eV": -4.9, "upper_mark_eV": -0.2}, "Ag 4d": {"electrons_per_atom": 9.7, "centre_eV": -5.64, "lower_mark_eV": -6.1, "upper_mark_eV": -4.8}, "Al 3p": {"electrons_per_atom": 2.1, "centre_eV": -2.72, "lower_mark_eV": -6.9, "upper_mark_eV": -0.7}, "Sn 5s": {"electrons_per_atom": 1.3, "centre_eV": -7.43, "lower_mark_eV": -8.3, "upper_mark_eV": -4.2}, "Sn 5p": {"electrons_per_atom": 2.7, "centre_eV": -2.2, "lower_mark_eV": -4.5, "upper_mark_eV": -0.8}}, "states_at_the_fermi_level_per_eV_per_atom": 0.44, "mean_states_per_eV_per_atom_in_ranges_from_the_fermi_level": {"−1.5 to 0 eV": 0.56, "−0.3 to 0 eV": 0.53, "0 to 0.3 eV": 0.38, "0 to 1.5 eV": 0.63}, "shares_at_the_fermi_level_percent": {"La 5d": 49, "Al 3p": 19, "Sn 5p": 15, "La 4f": 6, "Ag 4d": 3, "Sn 5s": 1, "the rest": 9}, "states_at_the_fermi_level_per_eV_per_atom_of_its_element": {"La 5d": 0.64, "La 4f": 0.075, "Ag 4d": 0.11, "Al 3p": 0.25, "Sn 5s": 0.017, "Sn 5p": 0.29}}, "structure": {"cell": {"a": 7.614, "c": 4.597}, "sites": [["La", "3f", 0.4011, 0, 0], ["Ag", "1a", 0, 0, 0], ["Al", "3g", 0.7802, 0, 0.5], ["Sn", "2d", "1/3", "2/3", 0.5]], "relaxed_in": "r²SCAN", "starting_structure": "a guess, made by putting other elements into a known structure and scaling its cell"}, "ground_state": {"method": "r²SCAN", "program": "our DFT code", "energy_above_hull_meV_per_atom": 75, "magnetic_order": "none"}, "notes_on_the_results": {"notes": ["Within 1.5 eV of the Fermi level the density of states, per eV and atom and averaged over about 0.1 eV, is highest (1.25) at the upper end of that range. Within 1.5 eV of the Fermi level it is lowest (0.29) at +0.65 eV."]}, "run_times": {"this_property": ["Our DFT code, r²SCAN single point with density of states (9 atoms, 288 k-points, 1,400-point k-mesh for the density of states): 31 s on 16 vCPUs (Intel Xeon)."]}}